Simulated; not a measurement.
{"material": "P4₁2₁2 TeO₂(100) on C2/c Al₂Ge₂O₇(100)", "family": "junctions of semiconductors and insulators", "design": {"substrate": "Al2Ge2O7", "film": "TeO2", "fit": 1}, "method": "One abrupt interface between two stoichiometric slabs in vacuum, at 0 K, with the film strained to the substrate. Indices are on the axes of each space group's standard setting. Each crystal was relaxed beforehand in r²SCAN+rVV10 in VASP. The learned potential PET-MAD ranked its faces and endings, and with D3 chose the arrangement, and but for magnetic metals and some other magnets set the film's thinning and inner displacements and each slab's far face, which DFT holds as they are. r²SCAN+rVV10 in our DFT code (PAW, 480 eV, dipole correction) relaxed up to 6 Å on each side of the interface, and the same atoms of each slab alone, for up to three pairs of endings. The values are those of the pair with the highest work of separation less the cost of its two cuts, which is the potential's less what the bare slabs gain in DFT. Band edges are those of the unstrained bulk crystals in HSE06, plus any spin–orbit shift from r²SCAN in VASP, lined up by the atoms' potentials in each slab's middle, and followed to the interface along any field there.", "check_against_measurements": {"summary": "The valence offsets were compared with published measurements on 103 pairs, whatever face was measured, and the conduction offsets on 40, many of them derived from measured gaps. They were 0.91 and 0.93 eV off (root mean square). Half of the valence offsets were within 0.38 eV, but 19 missed by over 1 eV, and the worst by 3.9 eV. Sorted afterwards, those with a face that is said to be made neutral by a partly filled plane, or with a warning of a field, did no better than predicting no change, and those with a gap of over 6 eV were about 1.2 eV off. The work and the dipole are unchecked. About a fifth of the library was added after this comparison: most of its magnets, ordered alloys and semimetals, every crystal of over 24 atoms, and those with Pr, Nd or a noble gas.", "properties": {"valence offset": {"bar": "missed, with a mean error in a change of 0.92 eV, against a bar of 0.35 and 1.76 for predicting no change", "least_change_taken_as_resolved": "0.95 eV"}, "conduction offset": {"bar": "missed, with a mean error in a change of 0.70 eV, against a bar of 0.35 and 1.42 for predicting no change", "least_change_taken_as_resolved": "0.95 eV"}}}, "warnings": ["Nothing tests how far the two crystals would react in time, or whether this interface could be grown. Other faces, endings or oxygen contents can give very different values."], "caution": "Some of these results are doubtful; see the notes after them.", "substrate": {"formula": "Al2Ge2O7", "space_group": "C2/c", "lattice_lengths_A": [7.105, 7.725, 9.703], "face": "(100)", "cells_in_the_ending": 1, "outer_planes_before_relaxing": "O₄, Ge₂ at 0.3 Å, Al₂ at 0.8 Å, O₂ at 1.3 Å (the cut goes through a plane of Ge₄O₄, and leaves it partly filled, with Ge₂)", "on_the_relaxed_bare_face": "each element's outermost atom lies at a depth of 0.0 Å for O, 0.8 Å for Ge and 0.9 Å for Al", "hse06_gap_eV": 5.66, "r2scan_rvv10_gap_without_spin_orbit_coupling_eV": 4.42, "spin_orbit_coupling_included": true, "bare_ionisation_energy_eV": 9.52, "bare_electron_affinity_eV": 3.86}, "film": {"formula": "TeO2", "space_group": "P4_12_12", "lattice_lengths_A": [4.776, 4.776, 7.6], "face": "(100)", "cells_in_the_ending": 1, "outer_planes_before_relaxing": "Te, O at 0.5 Å, O₂ at 1.1 Å, O at 1.6 Å (the cut goes through a plane of Te₂, and leaves it partly filled, with Te)", "on_the_relaxed_bare_face": "each element's outermost atom lies at a depth of 0.0 Å for Te and 0.2 Å for O", "note": "The lattice lengths are the unstrained crystal's, and the bare levels the strained film's.", "hse06_gap_eV": 4.13, "r2scan_rvv10_gap_without_spin_orbit_coupling_eV": 3.46, "spin_orbit_coupling_included": true, "bare_ionisation_energy_eV": 6.69, "bare_electron_affinity_eV": 2.56}, "fit": "2 cells of TeO₂(100) on 1 of Al₂Ge₂O₇(100), with [001] along [010], in 75.0 Å² and 228 atoms; the film is strained by +1.6% and +1.6% in the plane and −2.0% along its normal", "values": {"valence_offset_eV": 0.77, "conduction_offset_eV": -0.76, "work_of_separation_J_per_m2": 0.9, "shortest_distance_across_A": 1.77, "interface_dipole_eV": -2.06, "alignment": "straddling (type I), with the lower conduction edge in TeO₂ and the higher valence edge in TeO₂"}, "standard_errors": {}, "definitions": {"valence_offset_eV": "The film's valence edge less the substrate's.", "conduction_offset_eV": "The film's conduction edge less the substrate's.", "work_of_separation_J_per_m2": "The energy to part the interface into two relaxed slabs, with the film still strained.", "shortest_distance_across_A": "The shortest distance between an atom of the substrate and one of the film.", "interface_dipole_eV": "How far joining raises the film's levels against the substrate's, from where a common vacuum level puts them."}, "search": ["the learned potential PET-MAD, with D3's dispersion, relaxed 32 placings, and has a work of separation of 0.80 J/m² for this one", "Al₂Ge₂O₇ ends, before relaxing and in one cell of its face, in O₄, Ge₂ at 0.3 Å, Al₂ at 0.8 Å, O₂ at 1.3 Å (the cut goes through a plane of Ge₄O₄, and leaves it partly filled, with Ge₂)", "TeO₂ ends, before relaxing and in one cell of its face, in Te, O at 0.5 Å, O₂ at 1.1 Å, O at 1.6 Å (the cut goes through a plane of Te₂, and leaves it partly filled, with Te)", "TeO₂ is chiral, and the search may have laid it in either hand"], "other_endings": [], "bonding": "shortest distance across 1.77 Å (O–Ge, the film's atom first); contacts within 1.17 times their covalent radii and 0.7 Å of both atoms' shortest: O–Ge 2.7 per nm² at 1.77–2.12 Å, O–Al 2.7 per nm² at 1.85–2.00 Å, Te–O 2.7 per nm² at 2.11 Å", "structure": {"cell_A": [[7.725, 0.0, 0.0], [0.0, 9.703, 0.0], [0.0, 0.0, 53.76]], "symbols": "O O O O Ge Ge Al Al O O O O O O Al Al O O O O Ge Ge Ge Ge O O O O Al Al O O O O O O Al Al O O O O Ge Ge Ge Ge O O O O Al Al O O O O O O Al Al O O O O Ge Ge Ge Ge O O O O Al Al O O O O O O Al Al O O O O Ge Ge Ge Ge O O O O Al Al O O O O O O Al Al O O O O Ge Ge Ge Ge O O O O Al Al O O O O O O Al Al Ge Ge O O O O Te O O O O Te Te O O O O Te Te O O O O Te Te O O O O Te Te O O O O Te Te O O O O Te Te O O O O Te Te O O O O Te Te O O O O Te Te O O O O Te Te O O O O Te Te O O O O Te Te O O O O Te Te O O O O Te Te O O O O Te Te O O O O Te", "substrate_atoms": 132, "positions_from_the_learned_potential_A": [[2.18, 5.78, 7.31], [5.54, 0.93, 7.31], [3.32, 2.94, 7.23], [4.4, 7.79, 7.23], [2.69, 4.3, 8.05], [5.03, 9.15, 8.04], [3.43, 6.71, 8.13], [4.3, 1.86, 8.12], [3.52, 0.3, 8.72], [4.2, 5.15, 8.72], [1.55, 3.77, 9.27], [6.17, 8.63, 9.27], [4.47, 2.22, 9.9], [3.25, 7.07, 9.9], [4.44, 5.52, 10.48], [3.29, 0.67, 10.47], [5.97, 4.43, 10.7], [1.76, 9.28, 10.7], [7.19, 1.77, 10.65], [0.53, 6.63, 10.65], [5.76, 8.46, 10.96], [1.96, 3.61, 10.96], [5.79, 2.7, 10.99], [1.93, 7.55, 10.99], [4.44, 9.45, 11.4], [3.29, 4.6, 11.4], [5.6, 6.72, 11.23], [2.13, 1.86, 11.23], [7.13, 5.58, 11.48], [0.59, 0.73, 11.47], [7.12, 9.03, 11.94], [0.61, 4.17, 11.94], [5.17, 2.53, 12.61], [2.56, 7.38, 12.61], [0.63, 0.86, 13.29], [7.1, 5.71, 13.29], [0.59, 4.33, 13.76], [7.13, 9.18, 13.76], [2.11, 3.19, 14.0], [5.62, 8.04, 14.0], [3.34, 0.56, 14.01], [4.39, 5.41, 14.01], [1.94, 7.21, 14.23], [5.78, 2.36, 14.23], [1.92, 1.46, 14.33], [5.8, 6.31, 14.33], [0.53, 8.11, 14.56], [7.2, 3.26, 14.56], [1.76, 5.48, 14.56], [5.97, 0.63, 14.56], [3.27, 4.34, 14.8], [4.45, 9.19, 14.8], [3.23, 7.82, 15.28], [4.49, 2.96, 15.28], [1.28, 1.29, 15.95], [6.44, 6.14, 15.95], [4.49, 9.32, 16.62], [3.23, 4.47, 16.62], [4.45, 3.09, 17.09], [3.27, 7.94, 17.09], [5.97, 1.95, 17.33], [1.76, 6.8, 17.33], [7.2, 9.02, 17.34], [0.53, 4.17, 17.34], [5.8, 5.97, 17.56], [1.92, 1.12, 17.56], [5.78, 0.22, 17.66], [1.94, 5.07, 17.66], [4.39, 6.88, 17.88], [3.34, 2.02, 17.88], [5.62, 4.24, 17.89], [2.11, 9.09, 17.89], [7.13, 3.1, 18.13], [0.59, 7.95, 18.13], [7.1, 6.58, 18.61], [0.63, 1.73, 18.61], [5.15, 0.05, 19.28], [2.58, 4.9, 19.28], [0.63, 8.08, 19.95], [7.1, 3.23, 19.95], [0.59, 1.85, 20.42], [7.13, 6.7, 20.42], [2.11, 0.71, 20.66], [5.62, 5.56, 20.66], [3.34, 7.78, 20.67], [4.39, 2.93, 20.67], [1.94, 4.74, 20.89], [5.78, 9.59, 20.89], [1.92, 8.68, 20.99], [5.8, 3.83, 20.99], [0.53, 5.64, 21.21], [7.2, 0.78, 21.21], [1.76, 3.0, 21.22], [5.97, 7.86, 21.22], [3.27, 1.86, 21.46], [4.45, 6.72, 21.46], [3.25, 5.32, 21.9], [4.5, 0.49, 21.96], [1.32, 8.56, 22.63], [6.39, 3.66, 22.64], [4.49, 6.84, 23.23], [3.2, 2.01, 23.3], [4.44, 0.62, 23.78], [3.28, 5.46, 23.7], [5.94, 9.16, 24.09], [1.69, 4.35, 23.83], [7.2, 6.53, 23.89], [0.51, 1.56, 23.92], [5.79, 3.51, 24.27], [1.91, 8.37, 24.27], [5.79, 7.4, 24.27], [1.81, 2.63, 24.21], [4.32, 4.36, 24.56], [3.3, 9.32, 24.63], [5.6, 1.77, 24.62], [2.15, 6.63, 24.49], [7.14, 0.58, 24.87], [0.62, 5.53, 24.73], [7.07, 4.12, 25.33], [0.6, 8.77, 25.4], [5.01, 7.02, 25.77], [2.01, 2.75, 25.95], [0.78, 5.74, 26.51], [7.34, 0.89, 26.64], [0.46, 9.0, 27.31], [7.32, 4.58, 27.11], [0.95, 2.0, 27.15], [5.53, 6.95, 27.42], [7.67, 3.12, 27.99], [6.67, 8.18, 27.77], [1.93, 0.52, 27.43], [5.94, 5.32, 27.83], [0.02, 6.22, 46.53], [6.66, 4.71, 46.34], [4.36, 3.17, 45.65], [1.63, 5.64, 45.78], [7.22, 2.38, 44.99], [5.74, 3.72, 44.61], [2.14, 4.02, 44.36], [3.54, 5.13, 43.75], [5.4, 2.16, 43.24], [0.67, 4.61, 43.3], [2.53, 2.72, 42.76], [3.95, 1.61, 42.15], [0.11, 6.16, 41.97], [6.42, 5.01, 41.41], [4.46, 3.29, 40.95], [1.55, 5.62, 40.87], [7.32, 2.61, 40.32], [5.89, 3.76, 39.8], [2.04, 3.99, 39.57], [3.44, 5.13, 39.02], [5.37, 2.05, 38.61], [0.57, 4.57, 38.53], [2.51, 2.74, 37.97], [3.95, 1.58, 37.46], [0.09, 6.19, 37.23], [6.4, 5.06, 36.68], [4.46, 3.29, 36.27], [1.55, 5.62, 36.19], [7.32, 2.61, 35.64], [5.89, 3.76, 35.12], [2.04, 3.99, 34.89], [3.44, 5.13, 34.34], [5.37, 2.05, 33.92], [0.57, 4.57, 33.85], [2.5, 2.68, 33.27], [3.96, 1.58, 32.74], [0.07, 6.16, 32.57], [6.41, 5.12, 31.91], [4.45, 3.27, 31.58], [1.59, 5.61, 31.53], [7.33, 2.61, 31.01], [5.83, 3.52, 30.26], [2.05, 4.12, 30.21], [3.51, 5.16, 29.63], [5.23, 1.9, 29.35], [1.11, 5.2, 28.93], [2.62, 2.71, 28.52], [3.77, 1.25, 28.13], [0.02, 1.37, 46.53], [6.66, 9.57, 46.34], [4.36, 8.02, 45.65], [1.63, 0.79, 45.78], [7.22, 7.24, 44.99], [5.74, 8.57, 44.61], [2.14, 8.87, 44.36], [3.54, 0.28, 43.75], [5.4, 7.01, 43.24], [0.67, 9.46, 43.3], [2.53, 7.57, 42.76], [3.95, 6.47, 42.15], [0.11, 1.3, 41.97], [6.42, 0.16, 41.41], [4.46, 8.15, 40.95], [1.55, 0.76, 40.87], [7.32, 7.46, 40.32], [5.89, 8.61, 39.8], [2.04, 8.84, 39.57], [3.44, 0.28, 39.02], [5.37, 6.9, 38.61], [0.57, 9.42, 38.53], [2.51, 7.59, 37.97], [3.95, 6.43, 37.46], [0.09, 1.34, 37.23], [6.4, 0.2, 36.68], [4.46, 8.15, 36.27], [1.55, 0.76, 36.19], [7.32, 7.46, 35.64], [5.89, 8.61, 35.12], [2.04, 8.84, 34.89], [3.44, 0.28, 34.34], [5.37, 6.9, 33.92], [0.57, 9.42, 33.85], [2.57, 7.62, 33.25], [4.0, 6.48, 32.68], [0.14, 1.35, 32.55], [6.44, 0.19, 31.97], [4.67, 7.98, 31.47], [1.59, 0.67, 31.53], [7.45, 7.55, 30.88], [6.07, 8.75, 30.37], [1.78, 8.79, 30.17], [3.34, 0.18, 29.68], [4.1, 7.38, 28.34], [0.34, 9.64, 29.31], [1.6, 7.74, 28.22], [2.56, 6.11, 27.81]], "relaxed_positions_A": [[2.18, 5.78, 7.31], [5.54, 0.93, 7.31], [3.32, 2.94, 7.23], [4.4, 7.79, 7.23], [2.69, 4.3, 8.05], [5.03, 9.15, 8.04], [3.43, 6.71, 8.13], [4.3, 1.86, 8.12], [3.52, 0.3, 8.72], [4.2, 5.15, 8.72], [1.55, 3.77, 9.27], [6.17, 8.63, 9.27], [4.47, 2.22, 9.9], [3.25, 7.07, 9.9], [4.44, 5.52, 10.48], [3.29, 0.67, 10.47], [5.97, 4.43, 10.7], [1.76, 9.28, 10.7], [7.19, 1.77, 10.65], [0.53, 6.63, 10.65], [5.76, 8.46, 10.96], [1.96, 3.61, 10.96], [5.79, 2.7, 10.99], [1.93, 7.55, 10.99], [4.44, 9.45, 11.4], [3.29, 4.6, 11.4], [5.6, 6.72, 11.23], [2.13, 1.86, 11.23], [7.13, 5.58, 11.48], [0.59, 0.73, 11.47], [7.12, 9.03, 11.94], [0.61, 4.17, 11.94], [5.17, 2.53, 12.61], [2.56, 7.38, 12.61], [0.63, 0.86, 13.29], [7.1, 5.71, 13.29], [0.59, 4.33, 13.76], [7.13, 9.18, 13.76], [2.11, 3.19, 14.0], [5.62, 8.04, 14.0], [3.34, 0.56, 14.01], [4.39, 5.41, 14.01], [1.94, 7.21, 14.23], [5.78, 2.36, 14.23], [1.92, 1.46, 14.33], [5.8, 6.31, 14.33], [0.53, 8.11, 14.56], [7.2, 3.26, 14.56], [1.76, 5.48, 14.56], [5.97, 0.63, 14.56], [3.27, 4.34, 14.8], [4.45, 9.19, 14.8], [3.23, 7.82, 15.28], [4.49, 2.96, 15.28], [1.28, 1.29, 15.95], [6.44, 6.14, 15.95], [4.49, 9.32, 16.62], [3.23, 4.47, 16.62], [4.45, 3.09, 17.09], [3.27, 7.94, 17.09], [5.97, 1.95, 17.33], [1.76, 6.8, 17.33], [7.2, 9.02, 17.34], [0.53, 4.17, 17.34], [5.8, 5.97, 17.56], [1.92, 1.12, 17.56], [5.78, 0.22, 17.66], [1.94, 5.07, 17.66], [4.39, 6.88, 17.88], [3.34, 2.02, 17.88], [5.62, 4.24, 17.89], [2.11, 9.09, 17.89], [7.13, 3.1, 18.13], [0.59, 7.95, 18.13], [7.1, 6.58, 18.61], [0.63, 1.73, 18.61], [5.15, 0.05, 19.28], [2.58, 4.9, 19.28], [0.63, 8.08, 19.95], [7.1, 3.23, 19.95], [0.59, 1.85, 20.42], [7.13, 6.7, 20.42], [2.11, 0.71, 20.66], [5.62, 5.56, 20.66], [3.34, 7.78, 20.67], [4.39, 2.93, 20.67], [1.94, 4.74, 20.89], [5.78, 9.59, 20.89], [1.92, 8.68, 20.99], [5.8, 3.83, 20.99], [0.53, 5.64, 21.21], [7.2, 0.78, 21.21], [1.76, 3.0, 21.22], [5.97, 7.86, 21.22], [3.27, 1.86, 21.46], [4.45, 6.72, 21.46], [3.25, 5.33, 21.9], [4.51, 0.49, 21.97], [1.29, 8.54, 22.61], [6.37, 3.67, 22.64], [4.47, 6.87, 23.24], [3.19, 2.01, 23.29], [4.43, 0.63, 23.79], [3.24, 5.49, 23.69], [5.92, 9.19, 24.15], [1.65, 4.38, 23.79], [7.15, 6.55, 23.92], [0.48, 1.59, 23.89], [5.73, 3.51, 24.26], [1.85, 8.41, 24.26], [5.75, 7.43, 24.32], [1.8, 2.65, 24.18], [4.29, 4.38, 24.54], [3.27, 9.31, 24.6], [5.57, 1.79, 24.64], [2.11, 6.65, 24.5], [7.15, 0.63, 24.92], [0.57, 5.52, 24.7], [7.02, 4.12, 25.31], [0.56, 8.84, 25.38], [4.97, 7.01, 25.81], [2.07, 2.81, 25.89], [0.76, 5.67, 26.49], [7.44, 1.02, 26.67], [0.46, 9.09, 27.34], [7.28, 4.53, 27.07], [1.14, 2.08, 27.2], [5.54, 6.98, 27.48], [7.9, 3.25, 28.05], [6.6, 8.3, 27.7], [2.03, 0.54, 27.39], [6.02, 5.36, 27.87], [0.17, 6.0, 46.69], [6.81, 4.5, 46.5], [4.52, 2.96, 45.81], [1.78, 5.42, 45.94], [7.37, 2.17, 45.15], [5.9, 3.5, 44.77], [2.29, 3.81, 44.52], [3.69, 4.92, 43.9], [5.55, 1.94, 43.39], [0.83, 4.39, 43.46], [2.69, 2.5, 42.92], [4.11, 1.4, 42.31], [0.26, 5.94, 42.12], [6.58, 4.8, 41.57], [4.62, 3.08, 41.11], [1.71, 5.4, 41.03], [7.48, 2.39, 40.48], [6.04, 3.54, 39.96], [2.19, 3.78, 39.73], [3.6, 4.92, 39.18], [5.53, 1.84, 38.76], [0.72, 4.36, 38.69], [2.67, 2.52, 38.13], [4.1, 1.37, 37.62], [0.24, 5.98, 37.39], [6.56, 4.84, 36.84], [4.62, 3.08, 36.43], [1.71, 5.4, 36.34], [7.48, 2.39, 35.8], [6.04, 3.54, 35.28], [2.19, 3.78, 35.05], [3.6, 4.92, 34.5], [5.53, 1.84, 34.08], [0.72, 4.36, 34.01], [2.63, 2.48, 33.41], [4.11, 1.37, 32.92], [0.29, 5.92, 32.72], [6.61, 4.94, 32.06], [4.7, 2.99, 31.82], [1.77, 5.4, 31.62], [7.42, 2.31, 31.15], [5.93, 3.4, 30.43], [2.37, 4.05, 30.2], [4.07, 4.71, 30.03], [5.28, 1.87, 29.37], [1.7, 5.39, 28.99], [2.78, 2.68, 28.41], [3.9, 1.15, 28.17], [0.17, 1.15, 46.69], [6.81, 9.35, 46.5], [4.52, 7.81, 45.81], [1.78, 0.57, 45.94], [7.37, 7.02, 45.15], [5.9, 8.35, 44.77], [2.29, 8.66, 44.52], [3.69, 0.07, 43.9], [5.55, 6.79, 43.39], [0.83, 9.24, 43.46], [2.69, 7.36, 42.92], [4.11, 6.25, 42.31], [0.26, 1.09, 42.12], [6.58, -0.05, 41.57], [4.62, 7.93, 41.11], [1.71, 0.55, 41.03], [7.48, 7.24, 40.48], [6.04, 8.39, 39.96], [2.19, 8.63, 39.73], [3.6, 0.07, 39.18], [5.53, 6.69, 38.76], [0.72, 9.21, 38.69], [2.67, 7.38, 38.13], [4.1, 6.22, 37.62], [0.24, 1.13, 37.39], [6.56, -0.01, 36.84], [4.62, 7.93, 36.43], [1.71, 0.55, 36.34], [7.48, 7.24, 35.8], [6.04, 8.39, 35.28], [2.19, 8.63, 35.05], [3.6, 0.07, 34.5], [5.53, 6.69, 34.08], [0.72, 9.21, 34.01], [2.73, 7.38, 33.41], [4.15, 6.22, 32.89], [0.22, 1.18, 32.68], [6.5, -0.01, 32.19], [4.73, 7.76, 31.58], [1.62, 0.39, 31.63], [7.56, 7.45, 30.99], [6.11, 8.59, 30.61], [1.82, 8.74, 30.19], [3.37, 0.15, 29.72], [4.05, 7.23, 28.39], [0.45, 9.58, 29.28], [1.61, 7.77, 27.92], [2.55, 6.22, 27.46]], "largest_force_eV_per_A": 0.069}, "notes_on_the_results": {"warnings": ["Al₂Ge₂O₇'s bare levels, and so the dipole, are those of its partly filled plane, and may be far from a real surface's. So may the line-up, where the crystals hardly bond.", "The slab of TeO₂ carries a field, by which its levels are put 0.19 eV lower at the interface than in its middle. The values are less sure for that.", "TeO₂'s bare levels, and so the dipole, are those of its partly filled plane, and may be far from a real surface's. So may the line-up, where the crystals hardly bond.", "The joined cell has rearranged, moving an atom of O in TeO₂ by 1.9 Å, and another search could end elsewhere.", "The crystals have begun to react or mix, and the values include that. These atoms have lost at least half of their shortest bonds to their own crystal, and are bonded to the other: 1 O of TeO₂ (from Te to Ge) and 1 O of TeO₂ (from Te to Al)."]}, "run_times": ["structure search with the learned potential PET-MAD and D3 (228 atoms): 848 s on 16 vCPUs (Intel Xeon).", "r²SCAN+rVV10 potentials and edges of a bulk crystal in our DFT code, 2 runs (12 to 22 atoms): 5 to 6 s each on 16 vCPUs (AMD EPYC).", "HSE06 band edges of a bulk crystal in our DFT code (22 atoms): 12 s on 60 vCPUs (AMD EPYC).", "HSE06 band edges of a bulk crystal in our DFT code (12 atoms): 10 s on 16 vCPUs (AMD EPYC).", "r²SCAN+rVV10 relaxation of a slab in our DFT code, 3 runs (96 to 228 atoms): 178 to 1,431 s each on 16 vCPUs (Intel Xeon).", "r²SCAN+rVV10 single point of a slab in our DFT code, 3 runs (96 to 228 atoms): 67 to 228 s each on 16 vCPUs (Intel Xeon)."]}